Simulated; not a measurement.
{"formula": "La3MnAl3Sn2", "space_group": "P-62m", "property": "magnetocrystalline anisotropy and orbital moments", "method": {"name": "r²SCAN with spin–orbit coupling, in the projected form, by second variation, summed by tetrahedra", "program": "dft", "known_error": "On 20 ferromagnetic metals in our tests, given their measured structures and orders, it had the measured easy direction for 16 and the anisotropy constant within a factor of two for 10, but another order can reverse its sign. r²SCAN has no unique form for spins that can tilt. On 60 random magnets with small cells, in the DFT code but with smearing, older PAW data and coarser k-meshes, the spin–orbit part in its multicollinear form, which we trust less, differed from the projected form's by a median of 21%, and had the other sign for 6. In the projected form, second variation came within 10% of self-consistent runs for 56 of the 58 of those that had both."}, "notes": ["The anisotropy is for 0 K, and includes the dipolar energy. We haven't tested the orbital moments against measurements.", "The remaining notes are on the crystal's structure and ground state.", "r²SCAN can give a metal moments that are too large, or that the real one lacks, and can choose the wrong order."], "values": {"anisotropy_constant_MJ_per_m3": 0.18, "anisotropy_energy_meV_per_magnetic_atom": 0.25, "easy_axis": "c", "direction_is_clear_of_the_k_point_error": true, "orbital_moments_μB": {"spins along c": {"La": -0.005, "Mn": -0.012}, "spins along a": {"La": 0.001, "Mn": 0.004}}}, "structure": {"cell": {"a": 7.556, "c": 4.569}, "sites": [["La", "3f", 0.3968, 0, 0], ["Mn", "1a", 0, 0, 0], ["Al", "3g", 0.7805, 0, 0.5], ["Sn", "2d", "1/3", "2/3", 0.5]], "relaxed_in": "r²SCAN", "starting_structure": "a guess, made by putting other elements into a known structure and scaling its cell"}, "ground_state": {"method": "r²SCAN", "program": "dft", "energy_above_hull_meV_per_atom": 61, "magnetic_order": "antiferromagnetic"}, "notes_on_the_results": {"notes": ["In the calculated order, spins are opposed in all of the Mn–Mn pairs at 4.57 Å. The real crystal's pattern can be another.", "Spin–orbit coupling is added to the collinear state by second variation. In r²SCAN the spin moments within atomic spheres are Mn ±3.75 μB.", "The easy axis is c. Spins at right angles to it, along a, cost 0.251 meV per magnetic atom more, so K = 0.178 MJ/m³, to within about 0.024 from the k-points and how they are summed.", "In meV per magnetic atom, the energy along a less that along c is made of +0.244 from spin–orbit coupling in second variation with smearing, +0.033 from removing the smearing and −0.025 from the dipolar fields between the atoms (without a sample's shape). Half the change in each element's spin–orbit energy is La +0.158, Mn −0.100, Al +0.013, Sn +0.179. That splits what two elements cause together equally between them, and would add up to the first part if second order were exact.", "Orbital moments are means over a site's atoms, projected on orthogonalised (Löwdin) atomic orbitals, in second variation, and positive where parallel to the atom's spin.", "The dipolar part is summed over the spin density of the run without spin–orbit coupling. It leaves out each atom's field on itself, taking an atom to be all the points that lie nearest to it. With touching spheres as the atoms, it would be −0.029 meV per magnetic atom, in place of −0.025.", "In its projected form, r²SCAN sees the spin density only along the direction that is being tested, so a tilt of the spins away from that direction has no exchange field.", "The finest k-mesh has 800 points. The directions' energies are summed on it by tetrahedra, which have no smearing but converge more slowly with the k-mesh. The density, the spin and orbital moments and the elements' shares have a Gaussian smearing of 0.1 eV. The PAW data and the cutoff, of 528 eV, are the defaults of the DFT code."]}, "run_times": {"this_property": ["r²SCAN single point (18 atoms, 100 k-points, spin-polarised): 51 s on 4 vCPUs (Intel Xeon).", "NumPy and SciPy, dipolar sum over the spin density: 14 s on 4 vCPUs (Intel Xeon).", "r²SCAN single point with force-theorem magnetic anisotropy, continued from the converged state (18 atoms, 100 k-points, 800-point k-mesh for the non-self-consistent bands, spin-polarised): 9.6 min on 4 vCPUs (Intel Xeon).", "Together these used 43 vCPU-minutes."]}}